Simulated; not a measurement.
{"formula": "MgTa4Se8", "space_group": "P6_3/mmc", "property": "plasma frequency and Fermi velocity", "method": {"name": "r²SCAN", "program": "The DFT code and BoltzTraP2 26.3.1", "known_error": "In our tests on 28 metals, its plasma frequencies missed the measured ones by 13% in the median and were mostly too high, most of all in the magnets Fe and FeSn, at 1.7 and 2.6 times the measured."}, "notes": ["BoltzTraP2 interpolated the bands from 560 irreducible k-points. The sums over the Fermi surface are at 300 K, without spin–orbit coupling. The plasma frequency is Drude's, unscreened. All electrons are taken to have one mean free path λ, which isn't calculated. Correlations that make electrons heavier are left out."], "values": {"plasma_frequency_eV": 1.24, "rms_fermi_velocity_1e5_m_per_s": 2.36, "resistivity_times_mean_free_path_1e-16_ohm_m2": 84.2, "lowest_plasma_frequency_eV": 1.19, "highest_plasma_frequency_eV": 1.35, "resistivity_times_mean_free_path_along_best_axis_1e-16_ohm_m2": 82.4, "resistivity_times_mean_free_path_along_worst_axis_1e-16_ohm_m2": 87.8}, "structure": {"cell": {"a": 6.961, "c": 13.455}, "sites": [["Mg", "2a", 0, 0, 0], ["Ta", "2b", 0, 0, 0.25], ["Ta", "6h", 0.4874, 0.9748, 0.25], ["Se", "4f", "1/3", "2/3", 0.1192], ["Se", "12k", 0.1698, 0.3396, 0.6293]], "relaxed_in": "r²SCAN", "starting_structure": "a guess, made by putting other elements into another crystal's structure, and relaxing or resizing it with learned potentials"}, "ground_state": {"method": "r²SCAN", "program": "dft", "energy_above_hull_meV_per_atom": 0, "magnetic_order": "none"}, "notes_on_the_results": {"notes": ["The plasma frequency is 1.19 eV in the ab plane and 1.35 along c, with a root mean square of 1.24. On their own k-mesh, these sums have 0.23 states per eV and atom at the Fermi level.", "The resistivity times λ is 82.4 × 10⁻¹⁶ Ω m² in the ab plane and 87.8 along c, with a harmonic mean of 84.2."]}, "run_times": {"this_property": ["r²SCAN single point with band energies, 9 runs (26 atoms, 108 k-points): from 23 s (bands at 24 k-points) to 4.0 min (bands at 560 k-points) on 16 vCPUs (Intel Xeon), summing to 18 min.", "BoltzTraP2, band interpolation and Boltzmann transport, 5 runs (26 atoms): from 2 s (6 bands, 24 irreducible k-points) to 5 s (8 bands, 560 irreducible k-points) on 4 vCPUs, summing to 15 s.", "Together these used 4.7 vCPU-hours."]}}